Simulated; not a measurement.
{"film": "amorphous In–Ga–Zn oxide (In:Ga:Zn = 3:2:1)", "defect": "one F in place of an O", "series": "F atoms in place of O in amorphous In–Ga–Zn oxide (In:Ga:Zn = 3:2:1), from site to site", "method": "Plane-wave PAW DFT in our DFT code, at the one k-point (¼, ¼, ¼) and at the film's own fixed lattice. r²SCAN found the structures, with the middle of a smooth cutoff at 330 eV in the searches and then at 540 eV. HSE06, DD-PBE0 and HISS are single points at those structures, at 510 eV. DD-PBE0 has 1/ε∞ = 0.267 of exact exchange, by the film's calculated ε∞, and HISS is a double range-separated hybrid. An even number of electrons was relaxed without spin, and then tested for a lower magnetic state in r²SCAN, but not in the hybrids. \"HSE06, relaxed\" is no single point, but has each structure converged again in HSE06. At each charge DFT relaxed starting structures about the site. Where a first round of those gave a form of the wanted sort, with an even number of electrons, a learned potential proposed more. The lowest form of that sort was taken, which needn't be the lowest in the cell. Where hops were searched, it then settled, step by step, into any lower minimum that it reaches with its charge kept, either over less than 0.2 eV or, if that minimum is no hop away, by a way no higher than its lowest hop. The film wasn't annealed about it. At +1 it's the ion F⁻ at the chosen O's site, or within 2.5 Å of it. At −1, r²SCAN searched for a form that traps two further electrons on metals, of which one lies within 4.2 Å of that site or of the ion. Where there is none, or the level (+1/−1) lies over the conduction edge, it's a shallow donor as far as this search shows, and any such trap is at most metastable. Its starts had the ion at or beside its site, so that form and level are for an ion that has had no time to diffuse away. Parting into a neutral vacancy and a distant ion is often lower, and is estimated apart, where both were calculated. That adds the vacancy's formation energy to that of the added ion that is its cell's lowest in r²SCAN, with no interaction or barrier. Charge 0 wasn't searched, since all three traps of one electron that we tested gave it to the band in a larger cell. A hop moves the defect by over 1.5 Å, or changes which anions are bonded to each other. It keeps its charge all the way, and in r²SCAN has a barrier back of at least 0.15 eV. Ways on which the charge leaves for a band weren't aimed at, and don't count. A move of under 2.5 Å counts only if the ion both loses a metal and gains one. Changing places with an O was hardly searched. A hop may only cross the void that it's in, and leaving that can take several times as much, so the lowest doesn't show how mobile it is. Its hops were aimed at places between the film's atoms. Most leave its own site vacant, though an O may move in. Those by way of a second vacancy, which may be far lower, weren't searched. A hop's barrier is r²SCAN's highest saddle over the start, with no zero-point energy or correction for images. Where it has several, those within 0.1 eV of that one were tested too, and some lower ones, as where its prefactor is large. Its rate adds the waiting time over any of them that lengthens the wait by a quarter or more in some method. An untested one may still be the slowest. A rate is along that one way, and counts no time in any minimum but the start. A hop's end may fall further. A single hop may be undone, so these aren't the activation energies of diffusion. Climbing-image nudged elastic bands (NEBs) ran towards the likeliest neighbouring minima. A saddle was sought at each hump, and any that converged was relaxed down both sides, until saddles, or NEBs with no hump, joined the two ends, or a few rounds had run. The lowest hops found are given, with each sort of end in turn. Rates are from harmonic transition-state theory with quantum modes and no thermal expansion, times Skodje and Truhlar's tunnelling factor for a parabolic barrier. A prefactor is one saddle's rate divided by exp(−barrier/kT), so it includes the zero-point energy, which the barrier leaves out. Every method's rate has r²SCAN's prefactor, in which any other mode within 15 cm⁻¹ of zero counts as 15. The modes are the whole cell's, at the lower cutoff. Structures and charges are r²SCAN's. A way that was still unjoined after a few rounds of NEBs was dropped, unless those put it under every joined hop, in which case more were run. In, Ga and Zn count as bonded to O, F or N within 2.65, 2.35 and 2.5 Å, and to Cl within 0.35 more. Two anions are bonded within 2.1 Å, or 2.3 with Cl. A metal's count of O leaves out an added O₂. Its bond to O is broken or made if it passes that length by 0.15 Å on both sides.", "film's_making": "The film is modelled by 8 cubic, periodic and stoichiometric cells of 174 atoms, with no surface and no hydrogen of their own. A learned potential cooled each from a melt, at 10 K/ps from 1,900 to 700 K, at no pressure. r²SCAN relaxed the cells to zero pressure, though a cube keeps a shear stress of about 1 GPa, and aged them: it put a vacancy (neutral, and +2) or a proton at each O, or a hydride beside each metal atom, relaxed, undid that and relaxed again, and kept any form that was over 0.04 eV lower with no O–O or metal–metal bond. A wider search can still find lower ones. A sputtered or ALD film isn't made so, and its structure may differ.", "known_errors": "At 14 sites of seven such defects in two compositions, r²SCAN's search was repeated with about twice the starts and paths. Two, of F and Cl in an O's place, found lower starts and hadn't ended. Of the others' 14 lowest barriers, eight stayed within 0.05 eV, and six fell, by 3 to 23%, so a lower hop is often missed. Converged again in cells four times as large, in r²SCAN at the lower cutoff, 13 barriers moved by 0.06 eV (root mean square; 4% of their mean), and one of them by about 20%. Another, which moves 26 atoms, didn't converge there. At the same structures, 94 r²SCAN barriers, none of them O₂'s, differed in VASP by 0.05 eV (root mean square; 4% of their mean), and the oxide ion's by 9%. Against the RPA at the same structures, 131 barriers of F, Cl, N₂ and the oxide ion differed by 8% in r²SCAN, 4% in HSE06, 5% in DD-PBE0 and 14% in HISS (root mean squares, over their mean of 1.3 eV). These defects' prefactors weren't tested, and nor was the harmonic approximation.", "lab_check": "We know of no measured barrier or rate that is surely this defect's, so these values are unchecked.", "cell": {"atoms": "In36 Ga24 Zn12 O102", "side_Å": 13.08, "film's_density_g/cm³": 6.15}, "site": "cell 8, site 107 (InGaZn2), an O that was chosen at random, apart from its cell's others", "charges": [{"charge": "+1", "start": {"it_is": "a fluoride ion", "its_anions": [{"atom": "F", "its_metals_(and_how_many_O_each_has)": "In at 2.15 Å (4 O), Zn at 2.20 Å (3 O), Zn at 2.31 Å (4 O)", "Bader_charge_e": -0.8}]}, "search": "36 relaxations at neighbouring places, 14 NEBs and 13 saddles, some of which may be the same", "hops": [{"hop": "F moves to another place", "its_move_Å": 3.52, "its_metals": {"kept": "none", "lost": "InZn2", "gained": "InGaZn"}, "from_its_site_at_the_start_and_the_end_Å": [0.1, 3.4], "an_O_ends_within_1_Å_of_where_it_was": false, "saddles_on_the_way": 2, "at_the_highest": "a rearrangement on the way", "film's_change": {"furthest_move": "F by 3.52 Å", "move_over_0.5_Å": "1 F and 1 O", "bonds_broken": "1 Zn–O", "bonds_made": "1 In–O and 1 Zn–O"}, "saddle": {"its_unstable_mode_moves_most": "In", "its_anions": [{"atom": "F", "its_metals_(and_how_many_O_each_has)": "Zn at 2.05 Å (4 O), Ga at 2.13 Å (4 O), In at 2.29 Å (5 O)", "Bader_charge_e": -0.81}], "moving_O's_metals": "Ga at 1.88 Å (5 O), In at 2.10 Å (5 O), In at 2.16 Å (6 O)", "atoms_within_3.5_Å_of_the_moving_O_xyz": "O 0.00 0.00 0.00; Ga 0.53 -1.67 0.68; In -0.95 1.66 0.88; In -1.82 -0.80 -0.85; O -1.12 -2.48 0.40; O 1.72 -2.04 -0.83; In 2.23 1.75 0.49; O -2.57 1.26 -0.52; O 0.69 -1.31 2.57; O 2.63 -0.04 1.41; O -1.24 0.35 -2.76; O 0.87 2.01 2.15; O 0.35 3.09 -0.15; O -2.31 1.03 2.25; Ga 1.80 -1.34 -2.55", "imaginary_wavenumber_cm⁻¹": 53}, "end": {"it_is": "a fluoride ion", "its_anions": [{"atom": "F", "its_metals_(and_how_many_O_each_has)": "Zn at 2.03 Å (4 O), Ga at 2.11 Å (4 O), In at 2.30 Å (5 O)", "Bader_charge_e": -0.81}]}, "end_over_the_start_eV": {"r²SCAN": 1.35, "HSE06": 1.36, "DD-PBE0": 1.37, "HISS": 1.44, "HSE06, relaxed": 1.34}, "barrier_eV": {"r²SCAN": 1.73, "HSE06": 1.76, "DD-PBE0": 1.78, "HISS": 1.92, "HSE06, relaxed": 1.75}, "barrier's_range_across_methods": {"eV": 0.19, "percent_of_their_mean": 11}, "repeats": [{"method": "Exact exchange with RPA correlation in our DFT code, on r²SCAN's orbitals, with a screening cutoff of 200 eV and at the same k-point and structures. The program warns of so coarse a mesh, but in one InGaZnO₄ cell a 2×2×2 one moved a level and two barriers of vacancies or H by under 0.01 eV (about 1% of a barrier).", "barrier_eV": 1.76}], "zero-point_change_eV": 0.0, "other_saddles_that_slow_it": [{"over_r²SCAN's_highest_eV": {"r²SCAN": -0.03, "HSE06": -0.07, "DD-PBE0": -0.07, "HISS": -0.09}, "imaginary_wavenumber_cm⁻¹": 66, "zero-point_change_eV": 0.0, "prefactor_THz": {"100 °C": 4.1, "250 °C": 4.2, "400 °C": 4.3}}], "rates": {"100 °C": {"prefactor_THz": 3.7, "log10_of_the_rate_per_second": {"r²SCAN": -10.9, "HSE06": -11.3, "DD-PBE0": -11.5, "HISS": -13.4, "HSE06, relaxed": -11.1}, "range_in_decades": 2.5}, "250 °C": {"prefactor_THz": 3.8, "log10_of_the_rate_per_second": {"r²SCAN": -4.2, "HSE06": -4.5, "DD-PBE0": -4.6, "HISS": -6.0, "HSE06, relaxed": -4.3}, "range_in_decades": 1.7}, "400 °C": {"prefactor_THz": 3.8, "log10_of_the_rate_per_second": {"r²SCAN": -0.6, "HSE06": -0.7, "DD-PBE0": -0.8, "HISS": -1.9, "HSE06, relaxed": -0.6}, "range_in_decades": 1.3}}, "notes": ["Its rates count the other saddle given too, while the barrier and the prefactor beside them are those of r²SCAN's highest alone. A height over it is from single points at both saddles, as the search left them, with spin tested only at a narrow gap. Relaxed HSE06 takes HSE06's."]}], "barriers_of_the_other_hops_that_were_found,_in_r²SCAN_at_the_lower_cutoff_eV": [2.21, 2.62, 3.38, 3.53], "notes": ["While its hops were searched, it settled 0.27 eV under the first search's lowest form, in r²SCAN, and they start from there."]}], "note_on_the_runs": "A run of rough relaxations has up to four, with the time of all and the steps of the longest.", "run_times": ["rough r²SCAN relaxations of a search, in our DFT code, 10 runs (174 atoms): 281 to 1,935 s each on 4 vCPUs (AMD EPYC, AMD EPYC 9755, Intel Xeon).", "rough r²SCAN bands, with their saddles and descents, in our DFT code, 14 runs (174 atoms): 310 to 4,396 s each on 4 vCPUs (AMD EPYC, AMD EPYC 9755, Intel Xeon).", "r²SCAN saddle search and single point, in our DFT code (174 atoms): 531 s on 8 vCPUs (Intel Xeon).", "single points in HSE06, DD-PBE0, HISS, with the search for lower states, in our DFT code, 2 runs (174 atoms): 41 s each on one H100.", "HSE06 saddle search and single point, in our DFT code (174 atoms): 31 s on one H100.", "r²SCAN relaxation and single point, in our DFT code (174 atoms): 427 s on 8 vCPUs (Intel Xeon).", "HSE06 relaxation and single point, in our DFT code (174 atoms): 25 s on one H100.", "the whole cell's rough r²SCAN force constants, by finite differences, in our DFT code, 3 runs (174 atoms): 225 to 231 s each on one H100.", "single point with r²SCAN, then the RPA, in our DFT code, 2 runs (174 atoms): 102 to 113 s each on one H100.", "single points in r²SCAN, HSE06, DD-PBE0, HISS, with the search for lower states, in our DFT code, 2 runs (174 atoms): 44 to 70 s each on one H100."]}